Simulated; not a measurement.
{"series": "Local modes of Be_Si–O_i in 4H-SiC, by charge", "what_changes": "the charge", "about": "These values are gathered from the members' own records, and the series may have further members that aren't given here. A pair of members is compared in the methods that have both. The methods disagree on it if two put it in opposite orders, each by more than any stated margin, and it's otherwise too close to tell if one is within that margin. Signs are counted likewise. A percentage is null where the mean size is within the margin. Agreement between methods doesn't show that they're right.", "quantities": [{"quantity": "the harmonic wavenumber of the highest local vibrational mode of the defect's light atoms and their neighbours, in cm⁻¹", "methods_and_checks": ["Plane-wave PAW DFT in VASP, by finite displacements, in cells of 64 to 224 sites. Each method relaxes the defect itself, on one fixed lattice. A mode counts as local only outside the host's phonon bands, so a defect with none may still vibrate faster than one whose mode lies in a gap between them. Another method's value is for the mode that is highest in r²SCAN, though it may not be that method's own highest. It's r²SCAN's value times their ratio, which may be from a smaller cell or fewer k-points. A small v is a vacancy. For modes of heavier atoms, r²SCAN passed a check against 45 measured lines in semiconductors, with none in an oxide. It found no mode for one. Its harmonic values of the rest were 2.0% off on average and 9% at worst, and its changes between defects in one host were 8% off, with the right sign in 269 of the 270 that were over 3%. HSE06 was about 2% off, and PBEsol and RPBE 3 to 4% too low."], "members": [{"member": "-2", "note": "In r²SCAN it lies 23% above the host's phonon bands. The light atom with the largest share is O (47%), which is nearest to C at 1.42 Å and Be at 1.53 Å.", "r²SCAN": 1177.0, "HSE06": 1227.0, "PBEsol": 1169.0, "RPBE": 1156.0}, {"member": "-1", "note": "In r²SCAN it lies 34% above the host's phonon bands. The light atom with the largest share is O (40%), which is nearest to C at 1.36 Å and Si at 1.67 Å.", "r²SCAN": 1280.0, "HSE06": 1326.0, "PBEsol": 1268.0, "RPBE": 1254.0}, {"member": "0", "note": "In r²SCAN it lies 15% above the host's phonon bands. The light atom with the largest share is Be (60%), which is nearest to O at 1.50 Å and C at 1.71 Å.", "r²SCAN": 1100.0, "HSE06": 1111.0, "PBEsol": 1074.0, "RPBE": 1076.0}], "agreement": {"margin": 10.0, "all methods": {"on_each_member's_sign": {"agree": 3, "disagree": 0}, "on_each_pair's_order": {"agree": 3, "disagree": 0}}, "HSE06 against r²SCAN": {"on_each_member's_sign": {"agree": 3, "disagree": 0}, "on_each_pair's_order": {"agree": 3, "disagree": 0}, "mean_difference": 35.7, "mean_absolute_difference_as_percent_of_the_mean_size": 3.0, "mean_absolute_difference_in_changes_between_members_as_percent_of_their_mean_size": 21.7}, "PBEsol against r²SCAN": {"on_each_member's_sign": {"agree": 3, "disagree": 0}, "on_each_pair's_order": {"agree": 3, "disagree": 0}, "mean_difference": -15.3, "mean_absolute_difference_as_percent_of_the_mean_size": 1.3, "mean_absolute_difference_in_changes_between_members_as_percent_of_their_mean_size": 10.0}, "RPBE against r²SCAN": {"on_each_member's_sign": {"agree": 3, "disagree": 0}, "on_each_pair's_order": {"agree": 3, "disagree": 0}, "mean_difference": -23.7, "mean_absolute_difference_as_percent_of_the_mean_size": 2.0, "mean_absolute_difference_in_changes_between_members_as_percent_of_their_mean_size": 2.8}}}]}